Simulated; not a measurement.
{"reaction": "Ru(C2H5)Cp(CO)2 + F → Ru(C2H4)Cp(CO)2 + HF", "what": "Abstraction in the gas: F takes H from C.", "abbreviations": {"Cp": "cyclopentadienyl, C5H5"}, "about": "One reaction of two uncharged molecules in the gas. The first is a precursor for atomic layer or chemical vapour deposition, a fragment of one or the product of its earlier exchanges, and the other a co-reactant, etchant, by-product or radical that it may meet. Such reactions run where doses overlap, and are only analogues of those on a surface. The reaction was listed by rule, so the same pair may react faster in another way, and its molecules may never have been made. Each is taken as a monomer, though some, such as BH3 and many of Al's, dimerise. Formulas show which atoms are joined, and no multiple bonds.", "method": {"program": "PySCF 2.15.1, in Gaussian basis sets with density fitting. Elements beyond Kr have scalar-relativistic core potentials, and lighter ones no relativity.", "search": "The learned potential OrbMol-v2 searched each molecule's shapes, conformers and spins. It sought the path from random guesses with the bonds half made, and by drawing the free molecules together, and followed each saddle down on both sides. Isomers of one complex are taken to interconvert freely.", "structures": "The lowest few forms of each molecule and the lowest path's saddles were relaxed in ωB97X-D3(BJ), in def2-TZVP with def2-SVP on C and H. So were that path's intermediates, and the reactants' complex and the deepest one where the potential binds them by over 34 kJ/mol, in one whole spin. That functional also gave the harmonic vibrations (by finite differences), the dipoles, the Mayer bond orders and the Hirshfeld charges, whose free atoms are spherical, spin-restricted Hartree–Fock ones.", "energies": "Single points on those structures in def2-TZVPD, with no counterpoise correction. ωB97M-V is the main method, and each molecule has the spin that is lowest in it. Open shells are unrestricted, and so is a singlet saddle, pair's complex or molecule with a partly filled d shell, where ωB97X-D3(BJ) finds that lower. Those states were tested for stability only in that functional, from which the others start. The d⁰ molecules of Cr, Ru and Os were tested too, unless a doubt says otherwise, but are taken as open shells only where all four functionals prefer that by 8 kJ/mol or more, since exact exchange favours it. Other singlet molecules are restricted and untested. r²SCAN has no exact exchange, and usually puts barriers too low. Spin–orbit coupling is left out, but for the levels of free O, OH and halogen atoms, which are from separate first-order PBE0 runs in our DFT code.", "thermal_terms": "Ideal gases at 1 bar, of rigid rotors with unscaled harmonic vibrations, each in one conformer. The entropy of modes under about 100 cm⁻¹ is damped by Grimme's formula. All the methods share these terms.", "rates": "Transition-state theory from the free reactants over each saddle, with Eckart's tunnelling. That is in series with their meeting, as hard spheres 5 Å across, and with the products' parting, by detailed balance with such a meeting (or for a single product, with its falling apart at kT/h). They're forward rates, in the limit of high pressure, with any complex in a steady state. An error of 10 kJ/mol changes one eightfold at 300 °C. The shared entropies' error can be tenfold too, and isn't in the spread."}, "known_errors": ["Against measurements on small molecules, ωB97M-V missed three of our five marks. Its reaction enthalpies are off by 7 kJ/mol on average (8%) in 27 cases with no transition metal, which passed, and by 20 (24%) in 14 with one, which missed. Its 16 rates of abstraction are off threefold on average, which passed. Its 12 other rates are off twentyfold, and their changes between like cases by 106%, which missed. The worst are its only two of transition metals: Ti(NMe2)4 with NH3 is ten million times too slow, for no known reason, and Fe(CO)4 with H2, which changes spin, 20,000 times too fast. Its 20 activation energies are off by 7 kJ/mol (42%), which missed. In that order CCSD(T), which lacks that Ti case, is off by 6%, 16%, elevenfold, eightfold and 21%. Four more cases have no calculated rate. Nearly all the rates are of silanes and germanes, and none is of Mo, W, Ru, Rh or Ir, nor of an exchange between centres, a silylation, an addition to an oxo or a transfer of O.", "In 47 random cases with a rate, most of them small, a separate search from other random starts gave one over ten times higher in 1 (2%), by 300,000 times, and over ten times lower in 2.", "DFT refines only the potential's lowest saddle for a stage, unless that fails. "], "molecules": {"Ru(C2H5)Cp(CO)2": {"spin": "singlet", "reacting_bonds": ["C–H 1.10 Å, order 0.97"], "charges_e": ["Ru +0.33", "C -0.14"], "dipole_D": 2.94, "symmetry_number": 1}, "F": {"spin": "doublet", "dipole_D": 0.0, "symmetry_number": 1}, "Ru(C2H4)Cp(CO)2": {"spin": "doublet", "charges_e": ["Ru +0.32"], "dipole_D": 2.75, "symmetry_number": 1}, "HF": {"spin": "singlet", "reacting_bonds": ["F–H 0.93 Å, order 0.97"], "charges_e": ["F -0.22"], "dipole_D": 1.9, "symmetry_number": 1}}, "reaction_enthalpy_at_298_K_kJ_mol": {"ωB97M-V": -177.7, "PW6B95-D3(BJ)": -186.6, "PBE0-D3(BJ)": -181.3, "r²SCAN-D4": -195.8, "range": "18.1 kJ/mol, 10% of their mean size", "signs": "agree"}, "of_which_zero_point_kJ_mol": -14.6, "reaction_entropy_at_298_K_J_mol_K": 27.8, "ωB97M-V_reaction_free_energy_at_1_bar_kJ_mol": {"100 °C": -188.1, "200 °C": -191.2, "300 °C": -194.4, "400 °C": -197.7}, "paths": [{"whole_spin": "doublet", "tries": 88, "path": "The lowest found. A lower one may exist.", "stages": [{"no_barrier": "On the potential the free reactants can fall together into the products' complex with no barrier. ωB97X-D3(BJ) single points at 18 places on that approach, from +1 to -168 kJ/mol over those molecules in their lowest spins, show none over 4 kJ/mol, though one between two of them wouldn't show, and that functional and basis tend to bind more than ωB97M-V does."}], "lowest_complexes_found": [{"what": "the reactants' complex", "enthalpy_over_the_free_reactants_at_298_K_kJ_mol": {"ωB97M-V": -158.7, "PW6B95-D3(BJ)": -164.9, "PBE0-D3(BJ)": -154.6, "r²SCAN-D4": -191.0, "range": "36.4 kJ/mol, 22% of their mean size", "signs": "agree"}, "entropy_at_298_K_J_mol_K": -114.2, "parting": ["C–H 1.10 Å, order 0.96"], "forming": ["F–H 2.92 Å, order 0.00"], "other_bonds_between_the_two": ["Ru–F 2.07 Å, order 0.60"], "charge_on_the_first_reactants_atoms_e": 0.38, "spin_on_them": 0.91}]}], "rates": {"no_saddle": "The methods enter only by the reaction's free energy, so their agreement says nothing of the rate's error.", "°C": [100, 200, 300, 400], "log10_rate_constant_cm3_per_molecule_and_s": {"hard spheres": [-9.3, -9.2, -9.2, -9.2]}, "ωB97M-V_log10_chance_per_collision": [0.0, 0.0, 0.0, 0.0], "ωB97M-V_limited_at_300_°C_by": "the reactants' meeting, so this is only a ceiling, and the need to line up can make the real rate far lower"}, "run_times": ["search over shapes, conformers and spins, with the learned potential OrbMol-v2, 3 runs (2 to 22 atoms): 12 to 219 s each on 4 vCPUs (AMD EPYC).", "ωB97X-D3(BJ) relaxations and vibrations, and single points in four functionals, in PySCF, 2 runs (21 to 22 atoms): 4,046 to 11,334 s each on 8 vCPUs (AMD EPYC, Intel Xeon).", "ωB97X-D3(BJ) relaxations and vibrations, and single points in four functionals, in PySCF, 2 runs (1 to 2 atoms): 7 to 10 s each on 4 vCPUs (AMD EPYC, Intel Xeon).", "search for a reaction's path, with the learned potential OrbMol-v2 (23 atoms): 1,061 s on 16 vCPUs (AMD EPYC).", "ωB97X-D3(BJ) single points along a path, in PySCF (23 atoms): 1,882 s on 16 vCPUs (Intel Xeon).", "ωB97X-D3(BJ) relaxation of a complex, its vibrations, and single points in four functionals, in PySCF (23 atoms): 3,853 s on 16 vCPUs (Intel Xeon)."]}